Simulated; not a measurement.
{"subject": "Diffusion of the Si vacancy along the coincidence interface of Si-terminated CoSi2(111) with bcc Ta(110)", "series": ["Vacancies, alone or with a guest, diffusing along the coincidence interface of Si-terminated CoSi2(111) with bcc Ta(110), in which the moving element changes", "Diffusion of the Si vacancy along interfaces of CoSi2 (fluorite), in which the liner or cap changes"], "method": "Plane-wave PAW r²SCAN, at a cutoff of 510 eV, with no spin–orbit coupling, zero-point energy, tunnelling or entropy. The periodic cell has 184 sites and one defect, 9.9 Å from its images. Its size is fixed, as are the atoms at its second interface, 12.5 Å away through the CoSi2 and 9.2 Å on the other side. The perfect crystal's cell has 96 sites, and meshes that are about as dense. The perfect crystal's lowest form was also relaxed in r²SCAN in a cell of 324 sites. That changes its lowest energy by -0.12 eV in r²SCAN, and the segregation energies count from there. PBEsol and RPBE take r²SCAN's change. The perfect crystal's barriers are still the smaller cell's. A learned potential proposed the defect's forms and the hops between them, some of several atoms at once, from 4.5 Å into the CoSi2, where heights are negative, to 1.0 Å beyond the interface. An optimiser of ours then relaxed on r²SCAN's forces the forms that might be lowest, and the forms and saddles of the lowest routes, aiming at 0.03 eV/Å, on 4 k-points and with a Gaussian smearing of 0.25 eV. Those runs had no spin. Each relaxed hop was traced from end to end, in steps that move no atom by more than about 1 Å, so a short one may have no points but its ends and its top. No frequencies were calculated. Each energy is a single point on 23 k-points, with a search for lower electronic states, extrapolated from a smearing of 0.15 eV. There the program solves a few k-points and interpolates to the rest, and the search's trials take a coarser mesh. The other methods are such single points on r²SCAN's deciding structures, on 23 k-points, scaled to their own volume of CoSi2: PBEsol (390 eV, lengths × 0.9993) and RPBE (390 eV, lengths × 1.0144). Lengths, charges and moments are r²SCAN's. A route is a chain of hops that carries the defect on without end, at least partly along the named direction, and its migration barrier is its highest point over that defect's lowest form. Either element could hop into the vacancy, making antisites near it (up to three in the search's starts), so the defect is any such group that lacks one Si atom, and it travels whole. Routes that need a second vacancy are left out. The clean interface has the crystal's composition, and a strongly bound defect may mean that a real one doesn't. Each migration barrier counts from the lowest state in its own cell, so where the interface binds the mover it can have a higher one than the crystal and still carry more.", "known_errors": "In random cases without a gap, a second search, twice as hard and on another potential, changed the easiest direction's value by 0.03 eV on average (2% of the mean value), and by over 0.1 eV in 4 of 32, and the other direction's by 0.02 eV on average (1% of the mean value), and by over 0.1 eV in 3 of 32. In tests, mostly of metals' grain boundaries, a new search in a cell of about twice the area changed the easiest direction's value by 0.15 eV on average (8% of the mean value), and by over 0.1 eV in 7 of 12, and the other direction's by 0.13 eV on average (6% of the mean value), and by over 0.1 eV in 3 of 11. One ordered boundary or interface at 0 K isn't a real one, which is more disordered and has many routes. ", "lab_check": "This sort missed its lab check, of activation energies along wires' interfaces. Differences between liners or caps were off by 0.39 eV, or 128% of their measured size. Real liners and caps are often amorphous, and ours are crystals.", "clean_interface": {"method": "r²SCAN", "surface_cells_of_wire_and_partner": [5, 8], "angle_between_their_shortest_lattice_vectors_deg": 24.7, "wire_strain_percent": 0, "partner_principal_strains_percent": [0.5, -1.5], "wire_thickness_A": 12.5, "partner_thickness_A": 9.2, "wire_atoms_in_a_full_layer": 30, "wire_atoms_added_at_the_interface": 0, "wires_outer_layers": [{"atoms": 30, "spacing_from_the_partners_first_layer_A": 2.74}], "pairs_across_the_interface": {"Co-Ta": {"shortest_A": 2.75, "within_3.55_A": {"pairs_per_nm2": 21.3, "mean_A": 3.1}}, "Si-Ta": {"shortest_A": 2.46, "within_3.37_A": {"pairs_per_nm2": 26.2, "mean_A": 2.78}}}, "a_layer_of_the_wire": "It has 3 planes, over which its values are means. The outermost plane is 2.08 Å from the partner's first layer.", "work_of_separation_J_m2": 3.91, "work_of_parting_one_layer_within_the_wire_J_m2": 3.05, "found_by": "learned potentials' searches over translations and the number of the wire's formula units, with the lowest forms relaxed in r²SCAN. The orientation and termination were chosen, and the interface was kept sharp."}, "in_the_perfect_crystal": [{"defect": "the Si vacancy", "searched": {"PET-MAD": {"starts": 70, "forms": 35, "paths": 66}, "r²SCAN": {"forms": 8, "paths": 1, "further_tops_looked_at": 3}}, "forms": [{"form": "A", "emptiest_Si_site_before_it_was_emptied": {"neighbours_A": {"Co": [2.3, 2.3, 2.3, 2.3], "Si": [2.66, 2.66, 2.66, 2.66, 2.66, 2.66]}, "next_atom_beyond_those_A": 3.76, "Voronoi_volume_A3": 13.5}, "nearest_atom_to_that_site_now_A": 2.15, "over_the_lowest_form_eV": {"r²SCAN": 0.0}}, {"form": "B", "antisites": ["Co on Si, 2.3 Å from the empty site"], "element_of_the_empty_site": "Co", "emptiest_Co_site_before_it_was_emptied": {"neighbours_A": {"Si": [2.3, 2.3, 2.3, 2.3, 2.3, 2.3, 2.3, 2.3]}, "next_atom_beyond_those_A": 3.76, "Voronoi_volume_A3": 10.6}, "nearest_atom_to_that_site_now_A": 2.14, "over_the_lowest_form_eV": {"r²SCAN": 0.69}}, {"form": "C", "atoms_between_sites": ["Co"], "element_of_the_empty_site": "Co", "emptiest_Co_site_before_it_was_emptied": {"neighbours_A": {"Si": [2.3, 2.3, 2.3, 2.3, 2.3, 2.3, 2.3, 2.3]}, "next_atom_beyond_those_A": 3.76, "Voronoi_volume_A3": 10.6}, "nearest_atom_to_that_site_now_A": 2.27, "host_atoms_well_off_their_sites": 1, "over_the_lowest_form_eV": {"r²SCAN": 0.75}}, {"form": "D", "antisites": ["Co on Si, 4.4 Å from the empty site"], "element_of_the_empty_site": "Co", "emptiest_Co_site_before_it_was_emptied": {"neighbours_A": {"Si": [2.3, 2.3, 2.3, 2.3, 2.3, 2.3, 2.3, 2.3]}, "next_atom_beyond_those_A": 3.76, "Voronoi_volume_A3": 10.6}, "nearest_atom_to_that_site_now_A": 2.28, "over_the_lowest_form_eV": {"r²SCAN": 0.75}}, {"form": "E", "atoms_between_sites": ["Co"], "element_of_the_empty_site": "Co", "emptiest_Co_site_before_it_was_emptied": {"neighbours_A": {"Si": [2.3, 2.3, 2.3, 2.3, 2.3, 2.3, 2.3, 2.3]}, "next_atom_beyond_those_A": 3.76, "Voronoi_volume_A3": 10.6}, "nearest_atom_to_that_site_now_A": 2.23, "host_atoms_well_off_their_sites": 1, "over_the_lowest_form_eV": {"r²SCAN": 1.16}}, {"form": "F", "antisites": ["Co on Si, 4.6 Å from the empty site", "Si on Co, 2.3 Å from the empty site"], "element_of_the_empty_site": "Si", "emptiest_Si_site_before_it_was_emptied": {"neighbours_A": {"Co": [2.3, 2.3, 2.3, 2.3], "Si": [2.66, 2.66, 2.66, 2.66, 2.66, 2.66]}, "next_atom_beyond_those_A": 3.76, "Voronoi_volume_A3": 13.5}, "nearest_atom_to_that_site_now_A": 1.99, "over_the_lowest_form_eV": {"r²SCAN": 1.93}}, {"form": "G", "emptiest_Si_site_before_it_was_emptied": {"neighbours_A": {"Co": [2.3, 2.3, 2.3, 2.3], "Si": [2.66, 2.66, 2.66, 2.66, 2.66, 2.66]}, "next_atom_beyond_those_A": 3.76, "Voronoi_volume_A3": 13.5}, "nearest_atom_to_that_site_now_A": 2.07, "host_atoms_well_off_their_sites": 1, "over_the_lowest_form_eV": {"r²SCAN": 2.36}}, {"form": "H", "antisites": ["Co on Si, 3.8 Å from the empty site", "Si on Co, 4.4 Å from the empty site"], "element_of_the_empty_site": "Si", "emptiest_Si_site_before_it_was_emptied": {"neighbours_A": {"Co": [2.3, 2.3, 2.3, 2.3], "Si": [2.66, 2.66, 2.66, 2.66, 2.66, 2.66]}, "next_atom_beyond_those_A": 3.76, "Voronoi_volume_A3": 13.5}, "nearest_atom_to_that_site_now_A": 2.13, "over_the_lowest_form_eV": {"r²SCAN": 2.61}}], "main_hops": [{"hop": 1, "between_forms": ["A", "A"], "atoms_that_move_A": [["Si", 2.74]], "Si_at_the_top": {"neighbours_A": {"Co": [2.1, 2.1]}, "next_atom_beyond_those_A": 2.74, "Voronoi_volume_A3": 15.8, "Bader_charge_e": 0.88}, "top_over_its_two_ends_eV": {"r²SCAN": [1.91, 1.91]}, "top_over_the_lowest_form_eV": {"r²SCAN": 1.91}}], "lowest_route_in_any_direction": {"hops_in_a_repeat": 2, "repeat_A": 3.76, "highest_hop": 1, "migration_barrier_eV": {"r²SCAN": 1.91, "PBEsol": 1.73, "RPBE": 1.64}}}], "at_the_interface": [{"defect": "the Si vacancy", "searched": {"PET-MAD": {"starts": 798, "forms": 265, "paths": 245}, "r²SCAN": {"forms": 12, "paths": 5, "further_tops_looked_at": 6}}, "forms": [{"form": "A", "atoms_between_sites": ["Co"], "element_of_the_empty_site": "Co", "emptiest_Co_site_before_it_was_emptied": {"height_A": -2.16, "neighbours_A": {"Si": [2.16, 2.17, 2.19, 2.21, 2.23, 2.28, 2.39]}, "next_atom_beyond_those_A": 3.07, "Voronoi_volume_A3": 10.7}, "nearest_atom_to_that_site_now_A": 1.41, "host_atoms_well_off_their_sites": 1, "over_the_lowest_form_eV": {"r²SCAN": 0.0}}, {"form": "B", "atoms_between_sites": ["Co"], "element_of_the_empty_site": "Co", "emptiest_Co_site_before_it_was_emptied": {"height_A": -2.16, "neighbours_A": {"Si": [2.16, 2.17, 2.19, 2.21, 2.23, 2.28, 2.39]}, "next_atom_beyond_those_A": 3.07, "Voronoi_volume_A3": 10.7}, "nearest_atom_to_that_site_now_A": 1.35, "host_atoms_well_off_their_sites": 1, "over_the_lowest_form_eV": {"r²SCAN": 0.2}}, {"form": "C", "emptiest_Si_site_before_it_was_emptied": {"height_A": -4.28, "neighbours_A": {"Co": [2.16, 2.23, 2.24, 2.27], "Si": [2.47, 2.54, 2.6, 2.75, 2.77]}, "next_atom_beyond_those_A": 3.23, "Voronoi_volume_A3": 12.8}, "nearest_atom_to_that_site_now_A": 1.61, "over_the_lowest_form_eV": {"r²SCAN": 0.38}}, {"form": "D", "antisites": ["Co on Si, 2.4 Å from the empty site"], "element_of_the_empty_site": "Co", "emptiest_Co_site_before_it_was_emptied": {"height_A": -2.16, "neighbours_A": {"Si": [2.16, 2.17, 2.19, 2.21, 2.23, 2.28, 2.39]}, "next_atom_beyond_those_A": 3.07, "Voronoi_volume_A3": 10.7}, "nearest_atom_to_that_site_now_A": 1.73, "over_the_lowest_form_eV": {"r²SCAN": 0.48}}, {"form": "E", "antisites": ["Co on Si, 2.2 Å from the empty site"], "element_of_the_empty_site": "Co", "emptiest_Co_site_before_it_was_emptied": {"height_A": -2.16, "neighbours_A": {"Si": [2.16, 2.17, 2.19, 2.21, 2.23, 2.28, 2.39]}, "next_atom_beyond_those_A": 3.07, "Voronoi_volume_A3": 10.7}, "nearest_atom_to_that_site_now_A": 1.69, "over_the_lowest_form_eV": {"r²SCAN": 0.55}}, {"form": "F", "antisites": ["Co on Si, 2.3 Å from the empty site"], "element_of_the_empty_site": "Co", "emptiest_Co_site_before_it_was_emptied": {"height_A": -2.16, "neighbours_A": {"Si": [2.16, 2.17, 2.19, 2.21, 2.23, 2.28, 2.39]}, "next_atom_beyond_those_A": 3.07, "Voronoi_volume_A3": 10.7}, "nearest_atom_to_that_site_now_A": 1.75, "over_the_lowest_form_eV": {"r²SCAN": 0.69}}, {"form": "G", "antisites": ["Co on Si, 2.2 Å from the empty site"], "element_of_the_empty_site": "Co", "emptiest_Co_site_before_it_was_emptied": {"height_A": -2.16, "neighbours_A": {"Si": [2.16, 2.17, 2.19, 2.21, 2.23, 2.28, 2.39]}, "next_atom_beyond_those_A": 3.07, "Voronoi_volume_A3": 10.7}, "nearest_atom_to_that_site_now_A": 1.73, "over_the_lowest_form_eV": {"r²SCAN": 0.82}}, {"form": "H", "emptiest_Si_site_before_it_was_emptied": {"height_A": -2.36, "neighbours_A": {"Co": [2.23, 2.25, 2.28, 2.3], "Si": [2.53, 2.54, 2.54, 2.57, 2.59]}, "next_atom_beyond_those_A": 3.23, "Voronoi_volume_A3": 12.5}, "nearest_atom_to_that_site_now_A": 2.07, "over_the_lowest_form_eV": {"r²SCAN": 1.03}}, {"form": "I", "emptiest_Si_site_before_it_was_emptied": {"height_A": -3.9, "neighbours_A": {"Co": [2.27, 2.3, 2.32, 2.52], "Si": [2.51, 2.54, 2.65, 2.65, 2.68, 2.82]}, "next_atom_beyond_those_A": 3.62, "Voronoi_volume_A3": 13.5}, "nearest_atom_to_that_site_now_A": 2.17, "over_the_lowest_form_eV": {"r²SCAN": 1.29}}, {"form": "J", "emptiest_Si_site_before_it_was_emptied": {"height_A": -2.51, "neighbours_A": {"Co": [2.27, 2.36, 2.39, 2.44], "Si": [2.45, 2.49, 2.51, 2.65, 2.75, 2.75]}, "next_atom_beyond_those_A": 3.57, "Voronoi_volume_A3": 13.1}, "nearest_atom_to_that_site_now_A": 2.15, "over_the_lowest_form_eV": {"r²SCAN": 1.33}}, {"form": "K", "emptiest_Si_site_before_it_was_emptied": {"height_A": -1.12, "neighbours_A": {"Co": [2.17, 2.28, 2.3], "Ta": [2.46, 2.83], "Si": [2.49, 2.54, 2.77]}, "next_atom_beyond_those_A": 3.18, "Voronoi_volume_A3": 13.6}, "nearest_atom_to_that_site_now_A": 1.76, "host_atoms_well_off_their_sites": 1, "over_the_lowest_form_eV": {"r²SCAN": 1.46}}], "main_hops": [{"hop": 1, "between_forms": ["B", "J"], "atoms_that_move_A": [["Si", 2.19], ["Co", 1.43]], "Si_at_the_top": {"height_A": -1.2, "neighbours_A": {"Co": [2.14, 2.15]}, "next_atom_beyond_those_A": 2.42, "Voronoi_volume_A3": 15.3, "Bader_charge_e": 0.21}, "top_over_its_two_ends_eV": {"r²SCAN": [1.53, 0.41]}, "top_over_the_lowest_form_eV": {"r²SCAN": 1.73}}, {"hop": 2, "between_forms": ["K", "H"], "atoms_that_move_A": [["Si", 1.83]], "Si_at_the_top": {"height_A": -0.97, "neighbours_A": {"Co": [2.12, 2.15]}, "next_atom_beyond_those_A": 2.56, "Voronoi_volume_A3": 15.3, "Bader_charge_e": 0.23}, "top_over_its_two_ends_eV": {"r²SCAN": [0.44, 0.88]}, "top_over_the_lowest_form_eV": {"r²SCAN": 1.91}}, {"hop": 3, "between_forms": ["H", "I"], "atoms_that_move_A": [["Si", 2.4]], "Si_at_the_top": {"height_A": -2.82, "neighbours_A": {"Co": [2.14, 2.16]}, "next_atom_beyond_those_A": 2.4, "Voronoi_volume_A3": 15.4, "Bader_charge_e": 0.61}, "top_over_its_two_ends_eV": {"r²SCAN": [0.88, 0.62]}, "top_over_the_lowest_form_eV": {"r²SCAN": 1.91}}, {"hop": 4, "between_forms": ["J", "I"], "atoms_that_move_A": [["Si", 2.27]], "Si_at_the_top": {"height_A": -3.03, "neighbours_A": {"Co": [2.17, 2.24], "Si": [2.47]}, "next_atom_beyond_those_A": 2.74, "Voronoi_volume_A3": 16.1, "Bader_charge_e": 0.48}, "top_over_its_two_ends_eV": {"r²SCAN": [0.92, 0.95]}, "top_over_the_lowest_form_eV": {"r²SCAN": 2.25}}], "lowest_route_along_[-101]": {"hops_in_a_repeat": 5, "repeat_A": {"[-101]": 5.64, "[1-21]": 3.26}, "highest_hop": 4, "migration_barrier_eV": {"r²SCAN": 2.25, "PBEsol": 2.04, "RPBE": 1.86}}, "lowest_route_along_[1-21]": {"hops_in_a_repeat": 5, "repeat_A": {"[-101]": 5.64, "[1-21]": 3.26}, "highest_hop": 4, "migration_barrier_eV": {"r²SCAN": 2.25, "PBEsol": 2.04, "RPBE": 1.86}}}], "result": {"in the perfect crystal": {"migration_barrier_eV": {"r²SCAN": 1.91, "PBEsol": 1.73, "RPBE": 1.64}}, "along [-101]": {"migration_barrier_eV": {"r²SCAN": 2.25, "PBEsol": 2.04, "RPBE": 1.86}}, "along [1-21]": {"migration_barrier_eV": {"r²SCAN": 2.25, "PBEsol": 2.04, "RPBE": 1.86}}, "segregation_energy_eV_negative_if_bound": {"r²SCAN": -1.43, "PBEsol": -1.47, "RPBE": -1.19}, "easiest_top_over_the_lowest_state_in_the_perfect_crystal_eV": {"r²SCAN": 0.82, "PBEsol": 0.57, "RPBE": 0.67}, "easiest_direction_less_the_perfect_crystal_eV": {"r²SCAN": 0.33, "PBEsol": 0.31, "RPBE": 0.22}, "agreement": "The methods agree on the sign. In r²SCAN, PBEsol and RPBE the migration barrier is higher along the interface. They span 0.11 eV, or 33% of the largest.", "with_the_segregation_energy_counted": {"about": "That difference plus the segregation energy is the change in the activation energy of the flux that this defect carries, while it's dilute and in equilibrium with the perfect crystal. A strongly bound one soon fills its sites, and then gains less. Another defect may carry more.", "easiest_direction_less_the_perfect_crystal_eV": {"r²SCAN": -1.1, "PBEsol": -1.16, "RPBE": -0.97}, "agreement": "The methods agree on the sign. In r²SCAN, PBEsol and RPBE that flux has a lower activation energy along the interface. They span 0.19 eV, or 16% of the largest."}, "log10_rates": {"about": "The common logarithm of (kT/h) exp(−E/kT), per second, with that migration barrier as E. The prefactor is assumed, and entropies and correlation are left out, so it may be off by a few powers of ten. It's for a defect that is already there.", "at_100_C": {"easiest direction": {"r²SCAN": -17.5, "PBEsol": -14.7, "RPBE": -12.2, "spread": 5.3}, "perfect crystal": {"r²SCAN": -12.9, "PBEsol": -10.5, "RPBE": -9.3, "spread": 3.6}}, "at_400_C": {"easiest direction": {"r²SCAN": -3.7, "PBEsol": -2.1, "RPBE": -0.8, "spread": 2.9}, "perfect crystal": {"r²SCAN": -1.2, "PBEsol": 0.2, "RPBE": 0.9, "spread": 2.1}}}}, "structures": {"of": "the Si vacancy, at the interface, relaxed in r²SCAN", "cell_A": [[-7.5171, 6.51, 0.0], [-11.2757, -6.51, 0.0], [-0.9638, 0.3663, 21.6601]], "interface_at_z_A": 10.83, "symbols": "Co Co Co Co Co Ta Ta Ta Ta Ta Ta Ta Ta Co Co Co Co Co Ta Ta Ta Ta Ta Ta Ta Ta Si Si Si Si Si Si Si Si Si Si Si Si Si Si Si Si Si Si Si Si Co Co Co Co Co Co Co Co Co Co Co Co Co Co Co Ta Ta Ta Ta Ta Ta Ta Ta Ta Ta Ta Ta Ta Ta Ta Ta Ta Ta Ta Ta Ta Ta Ta Ta Co Co Co Co Co Co Co Co Co Co Co Co Co Co Co Ta Ta Ta Ta Ta Ta Ta Ta Ta Ta Ta Ta Ta Ta Ta Ta Ta Ta Ta Ta Ta Ta Ta Ta Si Si Si Si Si Si Si Si Si Si Si Si Si Si Si Si Si Si Si Si Si Si Si Si Si Si Si Si Si Si Si Si Si Si Si Si Si Si Si Si Si Si Si Si Si Si Si Si Si Si Si Si Si Si Si Si Si Si Si", "lowest_form_A": [[-8.58, -0.28, 0.44], [-11.56, 3.22, 21.52], [-5.88, 0.07, 21.33], [-7.77, 3.37, 21.39], [-2.26, 0.11, 21.43], [-8.97, 5.89, 18.9], [-4.03, 0.5, 18.8], [-11.76, 4.23, 18.9], [-6.56, 1.83, 18.96], [-6.92, -0.99, 18.93], [-9.18, 2.94, 18.95], [-9.56, 0.11, 18.99], [-6.44, 4.7, 18.82], [-2.95, 2.98, 0.44], [-5.92, 6.47, 21.52], [-0.24, 3.32, 21.33], [-2.13, 6.62, 21.39], [3.38, 3.36, 21.43], [-3.33, 9.15, 18.9], [1.61, 3.76, 18.8], [-6.12, 7.49, 18.9], [-0.92, 5.08, 18.96], [-1.29, 2.26, 18.93], [-3.55, 6.2, 18.95], [-3.92, 3.37, 18.99], [-0.8, 7.95, 18.82], [-7.97, 1.09, 20.92], [-9.78, 4.45, 20.94], [-4.09, 1.45, 21.07], [-5.64, 4.23, 21.1], [-5.9, -2.24, 20.91], [-8.7, 1.96, 0.83], [-3.13, -1.37, 0.68], [-5.03, 1.87, 0.8], [-6.89, 5.12, 0.7], [-6.68, -1.42, 0.64], [-2.33, 4.35, 20.92], [-4.14, 7.7, 20.94], [1.55, 4.7, 21.07], [0.0, 7.49, 21.1], [-0.26, 1.02, 20.91], [-3.06, 5.22, 0.83], [2.51, 1.88, 0.68], [0.61, 5.12, 0.8], [-1.25, 8.37, 0.7], [-1.04, 1.84, 0.64], [-6.96, -1.27, 2.87], [-8.82, 1.98, 3.11], [-3.18, -1.32, 2.97], [-5.12, 1.9, 3.07], [-6.96, 5.18, 2.96], [-5.12, -2.4, 6.08], [-6.93, 0.81, 6.2], [-8.84, 4.11, 6.17], [-3.19, 0.86, 6.16], [-5.09, 4.12, 6.16], [-10.8, 3.23, 9.29], [-4.39, -0.7, 9.55], [-6.85, 2.9, 9.35], [-1.45, -0.32, 9.44], [-8.84, -0.2, 9.36], [-13.21, 3.51, 11.77], [-2.78, 1.32, 11.72], [-10.42, 5.02, 11.69], [-5.3, 2.74, 11.95], [-5.4, -0.17, 11.99], [-7.88, 3.83, 11.83], [-7.98, 0.93, 11.83], [-10.65, 2.22, 11.84], [-11.79, 4.25, 14.16], [-6.89, -1.06, 14.23], [-9.0, 5.87, 14.13], [-9.44, 0.18, 14.24], [-4.03, 0.6, 14.23], [-6.42, 4.65, 14.21], [-6.65, 1.8, 14.24], [-9.23, 3.03, 14.2], [-10.38, 5.06, 16.51], [-5.47, -0.24, 16.53], [-13.19, 3.43, 16.52], [-8.05, 0.98, 16.59], [-2.62, 1.4, 16.53], [-10.62, 2.22, 16.54], [-5.23, 2.62, 16.56], [-7.82, 3.82, 16.53], [-1.33, 1.97, 2.9], [-3.17, 5.24, 3.12], [2.45, 1.92, 2.95], [0.5, 5.15, 3.07], [-1.32, 8.46, 2.98], [0.53, 0.8, 6.02], [-1.32, 4.04, 6.26], [-3.19, 7.38, 6.16], [2.5, 4.14, 6.02], [0.55, 7.38, 6.18], [-5.19, 6.44, 9.24], [0.31, 3.06, 8.68], [-1.32, 6.3, 9.33], [4.19, 3.09, 9.36], [-3.39, 3.05, 9.44], [-7.6, 6.75, 11.77], [2.97, 4.62, 11.78], [-4.68, 8.27, 11.94], [0.43, 5.93, 11.94], [0.31, 3.06, 11.75], [-2.15, 7.05, 11.86], [-2.35, 4.14, 11.85], [-5.0, 5.47, 11.86], [-6.18, 7.49, 14.18], [-1.23, 2.2, 14.15], [-3.32, 9.13, 14.22], [-3.8, 3.43, 14.23], [1.6, 3.83, 14.19], [-0.75, 7.9, 14.22], [-1.0, 5.04, 14.21], [-3.58, 6.26, 14.24], [-4.75, 8.31, 16.53], [0.16, 3.01, 16.51], [-7.57, 6.68, 16.5], [-2.41, 4.23, 16.57], [3.01, 4.64, 16.54], [-4.99, 5.47, 16.55], [0.41, 5.86, 16.55], [-2.18, 7.07, 16.54], [-5.02, -0.24, 2.19], [-6.93, 3.02, 2.24], [-1.3, -0.25, 2.18], [-8.94, -0.19, 2.58], [-10.68, 3.0, 2.23], [-6.96, 0.86, 3.89], [-8.83, 4.14, 3.84], [-3.2, 0.82, 3.83], [-5.11, 4.13, 3.86], [-5.08, -2.4, 3.76], [-3.2, -1.33, 5.31], [-5.09, 1.93, 5.37], [-6.97, 5.16, 5.3], [-6.94, -1.3, 5.23], [-8.82, 1.94, 5.4], [-5.02, -0.27, 6.94], [-6.96, 3.02, 6.94], [-1.34, -0.25, 6.9], [-8.86, -0.23, 6.9], [-10.74, 3.05, 6.9], [-8.86, 4.14, 8.43], [-3.14, 0.86, 8.43], [-5.12, 4.16, 8.42], [-5.16, -2.45, 8.34], [-7.08, 0.87, 8.38], [-5.07, 1.44, 9.83], [-6.91, 5.14, 9.83], [-6.71, -1.14, 9.91], [-8.95, 2.1, 9.81], [0.6, 3.01, 2.19], [-1.29, 6.28, 2.24], [4.34, 3.01, 2.17], [-3.29, 3.06, 2.58], [-5.04, 6.24, 2.23], [-1.33, 4.1, 3.92], [-3.18, 7.4, 3.83], [2.46, 4.08, 3.75], [0.52, 7.4, 3.87], [0.56, 0.84, 3.73], [2.48, 1.9, 5.26], [0.53, 5.21, 5.36], [-1.33, 8.46, 5.32], [-1.34, 1.91, 5.26], [-3.19, 5.2, 5.42], [0.67, 2.98, 6.55], [-1.33, 6.29, 6.94], [4.29, 3.04, 6.9], [-3.26, 3.01, 6.98], [-5.11, 6.31, 6.88], [-3.25, 7.45, 8.43], [2.41, 4.16, 8.28], [0.54, 7.42, 8.45], [0.41, 0.8, 8.31], [-1.6, 4.19, 8.49], [2.05, 2.18, 9.66], [0.55, 4.99, 9.67], [-1.31, 8.47, 9.82], [-1.26, 2.02, 9.84], [-3.33, 5.39, 9.85]], "top_of_the_easiest_route_A": [[-8.58, -0.28, 0.44], [-11.56, 3.22, 21.52], [-5.88, 0.07, 21.33], [-7.77, 3.37, 21.39], [-2.26, 0.11, 21.43], [-8.97, 5.89, 18.9], [-4.03, 0.5, 18.8], [-11.76, 4.23, 18.9], [-6.56, 1.83, 18.96], [-6.92, -0.99, 18.93], [-9.18, 2.94, 18.95], [-9.56, 0.11, 18.99], [-6.44, 4.7, 18.82], [-2.95, 2.98, 0.44], [-5.92, 6.47, 21.52], [-0.24, 3.32, 21.33], [-2.13, 6.62, 21.39], [3.38, 3.36, 21.43], [-3.33, 9.15, 18.9], [1.61, 3.76, 18.8], [-6.12, 7.49, 18.9], [-0.92, 5.08, 18.96], [-1.29, 2.26, 18.93], [-3.55, 6.2, 18.95], [-3.92, 3.37, 18.99], [-0.8, 7.95, 18.82], [-7.97, 1.09, 20.92], [-9.78, 4.45, 20.94], [-4.09, 1.45, 21.07], [-5.64, 4.23, 21.1], [-5.9, -2.24, 20.91], [-8.7, 1.96, 0.83], [-3.13, -1.37, 0.68], [-5.03, 1.87, 0.8], [-6.89, 5.12, 0.7], [-6.68, -1.42, 0.64], [-2.33, 4.35, 20.92], [-4.14, 7.7, 20.94], [1.55, 4.7, 21.07], [0.0, 7.49, 21.1], [-0.26, 1.02, 20.91], [-3.06, 5.22, 0.83], [2.51, 1.88, 0.68], [0.61, 5.12, 0.8], [-1.25, 8.37, 0.7], [-1.04, 1.84, 0.64], [-6.97, -1.26, 2.87], [-8.82, 1.98, 3.12], [-3.18, -1.34, 2.95], [-5.16, 1.88, 3.06], [-6.94, 5.17, 2.99], [-5.1, -2.41, 5.98], [-6.99, 0.79, 6.27], [-8.83, 4.15, 6.18], [-3.14, 0.99, 5.98], [-5.0, 3.99, 6.25], [-10.89, 3.31, 9.29], [-5.43, -0.08, 8.59], [-7.03, 3.07, 9.38], [-1.4, -0.22, 9.47], [-9.08, -0.12, 9.44], [-13.26, 3.52, 11.81], [-2.73, 1.35, 11.81], [-10.38, 5.0, 11.88], [-5.27, 2.7, 11.98], [-5.36, -0.17, 11.77], [-7.85, 3.83, 11.87], [-8.0, 0.93, 11.82], [-10.69, 2.22, 11.87], [-11.82, 4.25, 14.19], [-6.87, -1.04, 14.18], [-8.99, 5.89, 14.2], [-9.44, 0.19, 14.24], [-4.06, 0.58, 14.2], [-6.42, 4.65, 14.24], [-6.66, 1.8, 14.23], [-9.24, 3.03, 14.23], [-10.39, 5.07, 16.53], [-5.48, -0.24, 16.52], [-13.2, 3.44, 16.53], [-8.05, 0.98, 16.58], [-2.63, 1.4, 16.54], [-10.62, 2.22, 16.56], [-5.23, 2.61, 16.56], [-7.83, 3.82, 16.55], [-1.32, 1.98, 2.85], [-3.19, 5.23, 3.13], [2.45, 1.93, 2.95], [0.48, 5.15, 3.09], [-1.33, 8.44, 2.96], [0.58, 0.75, 6.0], [-1.38, 3.98, 6.27], [-3.21, 7.4, 6.15], [2.44, 4.16, 6.04], [0.49, 7.38, 6.17], [-5.23, 6.53, 9.28], [0.19, 3.11, 8.65], [-1.38, 6.38, 9.33], [4.11, 3.12, 9.36], [-3.44, 3.26, 9.69], [-7.59, 6.77, 11.83], [2.92, 4.62, 11.8], [-4.72, 8.26, 11.94], [0.4, 5.94, 11.97], [0.27, 3.08, 11.77], [-2.17, 7.09, 11.89], [-2.34, 4.2, 11.89], [-5.01, 5.46, 11.89], [-6.18, 7.5, 14.21], [-1.23, 2.21, 14.19], [-3.34, 9.15, 14.22], [-3.81, 3.43, 14.26], [1.59, 3.84, 14.21], [-0.77, 7.91, 14.24], [-1.01, 5.06, 14.24], [-3.59, 6.28, 14.25], [-4.75, 8.32, 16.53], [0.16, 3.02, 16.53], [-7.57, 6.69, 16.52], [-2.41, 4.24, 16.59], [3.01, 4.65, 16.54], [-4.99, 5.47, 16.56], [0.41, 5.87, 16.57], [-2.18, 7.08, 16.55], [-5.02, -0.25, 2.18], [-6.93, 3.02, 2.23], [-1.29, -0.26, 2.17], [-8.96, -0.19, 2.57], [-10.68, 2.99, 2.22], [-7.0, 0.85, 3.92], [-8.82, 4.14, 3.84], [-3.18, 0.82, 3.72], [-5.1, 4.12, 3.89], [-5.09, -2.41, 3.7], [-3.14, -1.3, 5.26], [-5.17, 1.94, 5.32], [-6.92, 5.11, 5.35], [-6.98, -1.32, 5.22], [-8.86, 1.96, 5.42], [-4.96, -0.24, 6.51], [-6.98, 3.03, 6.98], [-1.42, -0.16, 6.95], [-8.95, -0.21, 6.93], [-10.77, 3.09, 6.9], [-8.93, 4.24, 8.44], [-5.18, 4.22, 8.51], [-5.24, -2.33, 8.28], [-7.33, 1.01, 8.48], [-3.6, -0.83, 9.56], [-5.15, 1.72, 9.73], [-6.96, 5.24, 9.87], [-6.95, -1.12, 9.84], [-9.05, 2.2, 9.87], [0.61, 3.02, 2.18], [-1.3, 6.27, 2.24], [4.33, 3.01, 2.17], [-3.31, 3.06, 2.57], [-5.04, 6.24, 2.23], [-1.35, 4.1, 3.91], [-3.19, 7.39, 3.83], [2.45, 4.09, 3.76], [0.51, 7.4, 3.87], [0.57, 0.83, 3.7], [2.47, 1.91, 5.26], [0.47, 5.2, 5.38], [-1.36, 8.45, 5.29], [-1.25, 1.88, 5.18], [-3.19, 5.21, 5.43], [0.63, 2.94, 6.55], [-1.38, 6.28, 6.95], [4.28, 3.07, 6.87], [-3.64, 2.07, 7.8], [-5.09, 6.27, 6.91], [-3.3, 7.51, 8.41], [2.32, 4.23, 8.31], [0.44, 7.5, 8.44], [0.38, 0.85, 8.29], [-1.72, 4.26, 8.5], [1.95, 2.25, 9.67], [0.41, 4.99, 9.7], [-1.39, 8.55, 9.82], [-1.39, 2.07, 9.81], [-3.35, 5.53, 9.92]]}, "run_times": ["search for forms and paths on the learned potential PET-MAD (183 atoms): 13,676 s on 16 vCPUs (AMD EPYC).", "r²SCAN relaxations of forms, paths and saddles in the DFT code, 16 runs (183 atoms): 328 to 1,995 s each on 16 vCPUs (AMD EPYC, Intel Xeon).", "search for forms and paths on the learned potential PET-MAD, 8 runs (95 to 183 atoms): 2 to 923 s each on 8 vCPUs (AMD EPYC, Intel Xeon).", "r²SCAN single point, with a search for lower electronic states, in the DFT code, 19 runs (95 to 184 atoms): 28 to 126 s each on one H200.", "r²SCAN single point, with a search for lower electronic states, in the DFT code (183 atoms): 2,875 s on 16 vCPUs (Intel Xeon).", "PBEsol stresses of the perfect crystal, for its lattice, in the DFT code (3 atoms): 6 s on 16 vCPUs (AMD EPYC).", "PBEsol single point, with a search for lower electronic states, in the DFT code, 3 runs (183 to 184 atoms): 30 to 40 s each on one H200.", "RPBE stresses of the perfect crystal, for its lattice, in the DFT code (3 atoms): 6 s on 16 vCPUs (AMD EPYC).", "RPBE single point, with a search for lower electronic states, in the DFT code, 3 runs (183 to 184 atoms): 30 to 38 s each on one H200.", "r²SCAN relaxations of forms, paths and saddles in the DFT code, 6 runs (95 atoms): 194 to 297 s each on 8 vCPUs (AMD EPYC).", "r²SCAN single point, with a search for lower electronic states, in the DFT code, 7 runs (95 to 96 atoms): 327 to 537 s each on 8 vCPUs (AMD EPYC).", "r²SCAN single point, with a search for lower electronic states, in the DFT code, in which at least one calculation stopped for want of memory, 4 runs (95 atoms): 444 to 504 s each on 8 vCPUs (AMD EPYC).", "PBEsol single point, with a search for lower electronic states, in the DFT code, 3 runs (95 to 96 atoms): 125 to 149 s each on 8 vCPUs (AMD EPYC).", "RPBE single point, with a search for lower electronic states, in the DFT code, 3 runs (95 to 96 atoms): 136 to 151 s each on 8 vCPUs (AMD EPYC).", "r²SCAN relaxation (95 atoms): 125 s on 8 vCPUs (Intel Xeon).", "r²SCAN relaxation (323 atoms): 18 s on one H100.", "r²SCAN single point, with a search for lower electronic states, in the DFT code, 2 runs (323 to 324 atoms): 81 to 86 s each on one H100."]}